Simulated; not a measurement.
{"formula": "Ti3Mn2Ga6", "space_group": "Pmmn", "property": "Bader charges", "method": {"name": "r²SCAN, with Bader's analysis of the density", "program": "our DFT code", "known_error": "In our tests on over 100 crystals, our DFT code's and VASP's mean charges of an element differed by 0.01 e in the median, and by about 0.3 e at most, in perchlorates, where our DFT code's match a calculation with all the electrons."}, "notes": ["Sites are numbered by element in the order of the structure's list, and are given only where an element's atoms differ by 0.05 e or more.", "A range is over the atoms of one site, which the magnetic order or its distortion makes unlike.", "A Bader charge is not an oxidation state: in a salt it's usually smaller, and in an alloy it also counts how the atoms share the space.", "Our own script averages the atoms' charges, and gives any maximum of the density on a bond between two like atoms of a non-metal or metalloid to those atoms.", "Electrons between the atoms, as in an electride, count as an atom's unless the density has a maximum there.", "The remaining notes are on the crystal's structure and ground state.", "A non-collinear magnetic order, of which none was calculated, may be lower.", "r²SCAN can give a metal moments that are too large, or that the real one lacks, and can choose the wrong order."], "caution": "The crystal's structure or ground state is in some doubt; see the notes after the results.", "structure": {"origin_choice": 2, "cell": {"a": 5.28, "b": 8.479, "c": 7.513}, "sites": [["Ti", "2a", 0.25, 0.25, 0.2167], ["Ti", "4e", 0.25, 0.5254, 0.6479], ["Mn", "4c", 0, 0, 0], ["Ga", "2a", 0.25, 0.25, 0.8626], ["Ga", "2b", 0.25, 0.75, 0.9106], ["Ga", "4e", 0.25, 0.5517, 0.2813], ["Ga", "4f", 0.0082, 0.25, 0.5301]], "relaxed_in": "r²SCAN", "starting_structure": "a guess, made by putting other elements into another crystal's structure, and relaxing or resizing it with learned potentials"}, "values": {"mean_charges_e": {"Ti": 1.23, "Mn": 0.12, "Ga": -0.66}, "charges_of_unlike_sites_e": {"Ga1": -0.47, "Ga2": {"from": -0.78, "to": -0.7}, "Ga3": {"from": -0.7, "to": -0.64}, "Ga4": {"from": -0.72, "to": -0.67}}, "mean_basin_volumes_Å3": {"Ti": 11.2, "Mn": 13.4, "Ga": 17.9}}, "ground_state": {"method": "r²SCAN", "program": "our DFT code", "energy_above_hull_meV_per_atom": 7, "magnetic_order": "antiferromagnetic"}, "notes_on_the_results": {"notes": ["The remaining notes are on the crystal's structure and ground state.", "In its magnetic order, a distortion shifts atoms by up to 0.06 Å, which is averaged out in the structure that is given."]}, "run_times": {"this_property": ["Our DFT code, r²SCAN single point with Bader charges (44 atoms, 144 k-points, spin-polarised): 4.8 min on 16 vCPUs (AMD EPYC)."]}}